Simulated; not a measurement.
{"material": "I-43m Ca₄Al₆O₁₃(100) on Cmce Ba₂PdF₆(100)", "family": "junctions of semiconductors and insulators", "design": {"substrate": "Ba2PdF6", "film": "Ca4Al6O13", "fit": 1}, "method": "One abrupt interface between two stoichiometric slabs in vacuum, at 0 K, with the film strained to the substrate. Indices are on the axes of each space group's standard setting. Each crystal was relaxed beforehand in r²SCAN+rVV10 in VASP. The learned potential PET-MAD ranked its faces and endings, and with D3 chose the arrangement, and but for magnetic metals and some other magnets set the film's thinning and inner displacements and each slab's far face, which DFT holds as they are. r²SCAN+rVV10 in our DFT code (PAW, 480 eV, dipole correction) relaxed up to 6 Å on each side of the interface, and the same atoms of each slab alone, for up to three pairs of endings. The values are those of the pair with the highest work of separation less the cost of its two cuts, which is the potential's less what the bare slabs gain in DFT. Band edges are those of the unstrained bulk crystals in HSE06, plus any spin–orbit shift from r²SCAN in VASP, lined up by the atoms' potentials in each slab's middle, and followed to the interface along any field there.", "check_against_measurements": {"summary": "The valence offsets were compared with published measurements on 103 pairs, whatever face was measured, and the conduction offsets on 40, many of them derived from measured gaps. They were 0.91 and 0.93 eV off (root mean square). Half of the valence offsets were within 0.38 eV, but 19 missed by over 1 eV, and the worst by 3.9 eV. Sorted afterwards, those with a face that is said to be made neutral by a partly filled plane, or with a warning of a field, did no better than predicting no change, and those with a gap of over 6 eV were about 1.2 eV off. The work and the dipole are unchecked. About a fifth of the library was added after this comparison: most of its magnets, ordered alloys and semimetals, every crystal of over 24 atoms, and those with Pr, Nd or a noble gas.", "properties": {"valence offset": {"bar": "missed, with a mean error in a change of 0.92 eV, against a bar of 0.35 and 1.76 for predicting no change", "least_change_taken_as_resolved": "0.95 eV"}, "conduction offset": {"bar": "missed, with a mean error in a change of 0.70 eV, against a bar of 0.35 and 1.42 for predicting no change", "least_change_taken_as_resolved": "0.95 eV"}}}, "known_limit": "Our DFT code often warns that a k-mesh, which is shifted off Γ, lacks the crystal's symmetry. For 107 bulk crystals with that warning, the HSE06 gaps were within 0.1 eV of VASP's. Its effect on the slabs is untested.", "warnings": ["Nothing tests how far the two crystals would react in time, or whether this interface could be grown. Other faces, endings or oxygen contents can give very different values."], "caution": "Some of these results are doubtful; see the notes after them.", "substrate": {"formula": "Ba2PdF6", "space_group": "Cmce", "lattice_lengths_A": [17.05, 6.141, 6.14], "face": "(100)", "cells_in_the_ending": 1, "outer_planes_before_relaxing": "F₂, Ba₂ at 1.5 Å, F₄ at 2.9 Å (the cut goes through a plane of F₄, and leaves it partly filled, with F₂)", "on_the_relaxed_bare_face": "each element's outermost atom lies at a depth of 0.0 Å for F, 1.1 Å for Ba and 3.8 Å for Pd", "hse06_gap_eV": 4.02, "r2scan_rvv10_gap_without_spin_orbit_coupling_eV": 2.19, "spin_orbit_coupling_included": true, "bare_ionisation_energy_eV": 7.02, "bare_electron_affinity_eV": 3.0}, "film": {"formula": "Ca4Al6O13", "space_group": "I-43m", "lattice_lengths_A": [8.784, 8.784, 8.784], "face": "(100)", "cells_in_the_ending": 1, "outer_planes_before_relaxing": "CaO, Al at 1.0 Å, CaO₃ at 1.9 Å, O₂ at 2.4 Å (the cut goes through a plane of Ca₂O₄, and leaves it partly filled, with CaO)", "on_the_relaxed_bare_face": "each element's outermost atom lies at a depth of 0.0 Å for O, 0.4 Å for Al and 1.0 Å for Ca", "note": "The lattice lengths are the unstrained crystal's, and the bare levels the strained film's.", "hse06_gap_eV": 5.6, "r2scan_rvv10_gap_without_spin_orbit_coupling_eV": 4.43, "spin_orbit_coupling_included": false, "bare_ionisation_energy_eV": 7.02, "bare_electron_affinity_eV": 1.43}, "fit": "1 cell of Ca₄Al₆O₁₃(100) on 2 of Ba₂PdF₆(100), with [010] along [01-1], in 75.4 Å² and 223 atoms; the film is strained by −1.1% and −1.1% in the plane and +1.2% along its normal", "values": {"valence_offset_eV": 0.17, "conduction_offset_eV": 1.74, "work_of_separation_J_per_m2": 1.48, "shortest_distance_across_A": 1.76, "interface_dipole_eV": 0.17, "alignment": "staggered (type II), with the lower conduction edge in Ba₂PdF₆ and the higher valence edge in Ca₄Al₆O₁₃"}, "standard_errors": {}, "definitions": {"valence_offset_eV": "The film's valence edge less the substrate's.", "conduction_offset_eV": "The film's conduction edge less the substrate's.", "work_of_separation_J_per_m2": "The energy to part the interface into two relaxed slabs, with the film still strained.", "shortest_distance_across_A": "The shortest distance between an atom of the substrate and one of the film.", "interface_dipole_eV": "How far joining raises the film's levels against the substrate's, from where a common vacuum level puts them."}, "search": ["the learned potential PET-MAD, with D3's dispersion, relaxed 32 placings, and has a work of separation of 1.54 J/m² for this one", "Ba₂PdF₆ ends, before relaxing and in one cell of its face, in F₂, Ba₂ at 1.5 Å, F₄ at 2.9 Å (the cut goes through a plane of F₄, and leaves it partly filled, with F₂)", "Ca₄Al₆O₁₃ ends, before relaxing and in one cell of its face, in CaO, Al at 1.0 Å, CaO₃ at 1.9 Å, O₂ at 2.4 Å (the cut goes through a plane of Ca₂O₄, and leaves it partly filled, with CaO)"], "other_endings": [], "bonding": "shortest distance across 1.76 Å (Al–F, the film's atom first); contacts within 1.17 times their covalent radii and 0.7 Å of both atoms' shortest: Al–F 2.7 per nm² at 1.76–1.77 Å, Ca–F 4.0 per nm² at 2.22–2.39 Å, O–Ba 5.3 per nm² at 2.50–2.74 Å", "structure": {"cell_A": [[6.14, 6.141, 0.0], [-6.14, 6.141, 0.0], [0.0, 0.0, 61.44]], "symbols": "F F Ba Ba F F F F Pd Pd F F F F Ba Ba F F F F Ba Ba F F F F Pd Pd F F F F Ba Ba F F F F Ba Ba F F F F Pd Pd F F F F Ba Ba F F F F Ba Ba F F F F Pd Pd F F F F Ba Ba F F F F Ba Ba F F F F Pd Pd F F F F Ba Ba F F F F Ba Ba F F F F Pd Pd F F F F Ba Ba F F O Ca Al Ca O O O O O Al Al Al Al O O O O O O O Ca Ca Al Al Ca Ca O O O O O O Al Al Al Al O O O O O O O Ca Ca Al Al Ca Ca O O O O O O Al Al Al Al O O O O O O O Ca Ca Al Al Ca Ca O O O O O O Al Al Al Al O O O O O O O Ca Ca Al Al Ca Ca O O O O O O Al Al Al Al O O O O O O Ca Al Ca O", "substrate_atoms": 108, "positions_from_the_learned_potential_A": [[-1.48, 10.79, 6.84], [-4.65, 7.63, 6.84], [-3.07, 6.14, 8.06], [0.01, 3.07, 8.06], [-2.07, 10.2, 9.47], [-1.0, 7.14, 9.41], [-4.05, 8.22, 9.47], [1.0, 5.14, 9.4], [-3.07, 9.21, 10.85], [-6.14, 6.14, 10.82], [2.08, 2.09, 12.23], [0.99, 5.16, 12.23], [-2.08, 10.19, 12.23], [-0.99, 7.12, 12.23], [-3.07, 6.14, 13.56], [0.0, 3.07, 13.56], [-1.53, 7.71, 15.09], [-4.6, 7.64, 15.09], [1.53, 4.57, 15.09], [4.6, 4.64, 15.09], [-3.07, 9.21, 16.62], [0.0, 0.0, 16.62], [-2.08, 7.12, 17.95], [-0.99, 10.19, 17.95], [2.08, 5.16, 17.95], [0.99, 2.09, 17.95], [-3.07, 6.14, 19.35], [0.0, 3.07, 19.35], [2.08, 5.16, 20.76], [0.99, 2.09, 20.76], [-2.08, 7.12, 20.76], [-0.99, 10.19, 20.76], [-3.07, 9.21, 22.09], [0.0, 0.0, 22.09], [4.6, 4.64, 23.62], [1.53, 4.57, 23.62], [-4.6, 7.64, 23.62], [-1.53, 7.71, 23.62], [-3.07, 6.14, 25.15], [0.0, 3.07, 25.15], [-1.9, 10.27, 26.73], [-0.42, 6.64, 25.81], [-3.72, 8.24, 26.69], [1.26, 4.76, 26.74], [3.08, 3.31, 28.12], [-5.76, 6.47, 27.6], [2.1, 2.58, 29.69], [0.39, 5.28, 29.45], [3.84, 4.54, 29.45], [-1.03, 7.55, 28.29], [2.3, 6.19, 30.85], [-0.44, 2.96, 30.62], [4.98, 6.6, 30.64], [0.07, 7.72, 30.89], [-1.48, 4.65, 6.84], [1.49, 7.63, 6.84], [3.07, 6.14, 8.06], [0.01, 9.21, 8.06], [-2.07, 4.06, 9.47], [5.14, 7.14, 9.41], [2.09, 8.22, 9.47], [-5.14, 5.14, 9.4], [-3.07, 3.07, 10.85], [0.0, 6.14, 10.82], [2.08, 8.23, 12.23], [-5.15, 5.16, 12.23], [-2.08, 4.05, 12.23], [5.15, 7.12, 12.23], [3.07, 6.14, 13.56], [-0.0, 9.21, 13.56], [-1.53, 1.57, 15.09], [1.53, 7.64, 15.09], [1.53, 10.71, 15.09], [-1.53, 4.64, 15.09], [3.07, 9.21, 16.62], [-0.0, 6.14, 16.62], [4.06, 7.12, 17.95], [-0.99, 4.05, 17.95], [-4.06, 5.16, 17.95], [0.99, 8.23, 17.95], [3.07, 6.14, 19.35], [-0.0, 9.21, 19.35], [-4.06, 5.16, 20.76], [0.99, 8.23, 20.76], [4.06, 7.12, 20.76], [-0.99, 4.05, 20.76], [3.07, 9.21, 22.09], [-0.0, 6.14, 22.09], [-1.53, 4.64, 23.62], [1.53, 10.71, 23.62], [1.53, 7.64, 23.62], [-1.53, 1.57, 23.62], [3.07, 6.14, 25.15], [-0.0, 9.21, 25.15], [-2.34, 3.82, 26.12], [-0.56, 0.57, 25.89], [2.0, 7.98, 26.72], [1.1, 10.9, 26.9], [-2.98, 3.03, 27.79], [0.05, 6.05, 27.61], [2.53, 8.34, 29.47], [-4.78, 6.07, 29.29], [-1.99, 4.35, 28.84], [-0.28, 2.1, 28.12], [-2.39, 6.59, 30.37], [0.24, 9.81, 29.36], [0.55, 6.19, 33.07], [-2.61, 4.17, 31.51], [-5.0, 5.35, 54.6], [-3.29, 6.77, 54.46], [5.85, 6.08, 54.02], [0.23, 9.34, 53.37], [-1.45, 7.68, 53.41], [4.81, 4.88, 53.4], [-0.52, 1.54, 53.56], [-4.07, 7.78, 52.75], [2.0, 5.3, 52.91], [3.56, 4.98, 52.18], [0.69, 5.03, 51.91], [0.45, 1.92, 52.16], [-2.49, 8.02, 52.02], [1.53, 9.57, 51.69], [0.16, 3.49, 51.42], [-2.45, 9.6, 51.28], [-2.44, 6.79, 50.77], [0.36, 6.22, 50.74], [0.32, 0.78, 50.81], [3.72, 6.2, 50.92], [2.08, 7.75, 50.63], [-4.21, 5.33, 50.65], [5.06, 6.51, 49.86], [-1.07, 6.49, 49.76], [0.12, 3.4, 49.04], [-2.27, 9.56, 49.01], [-1.39, 1.78, 48.85], [-0.81, 11.26, 48.83], [-1.36, 5.06, 48.81], [-0.8, 7.9, 48.79], [2.01, 7.84, 48.39], [-4.18, 5.15, 48.39], [-2.63, 4.99, 47.59], [0.42, 11.09, 47.59], [0.47, 8.0, 47.59], [3.55, 8.05, 47.6], [1.99, 3.43, 47.59], [0.26, 9.54, 46.79], [-2.43, 3.45, 46.79], [3.65, 6.85, 46.33], [-5.81, 6.15, 46.33], [0.33, 6.75, 46.37], [-2.49, 6.24, 46.38], [-4.19, 7.7, 46.21], [2.03, 5.29, 46.21], [-1.08, 6.5, 45.37], [5.06, 6.5, 45.37], [0.12, 9.61, 44.53], [-2.29, 3.38, 44.53], [-1.34, 7.91, 44.36], [-0.83, 5.09, 44.36], [4.71, 5.08, 44.41], [-0.74, 1.77, 44.41], [-4.13, 7.84, 43.95], [1.96, 5.15, 43.95], [3.51, 4.99, 43.14], [0.42, 4.95, 43.15], [0.47, 1.86, 43.14], [-2.59, 8.05, 43.15], [1.99, 9.57, 43.15], [0.26, 3.4, 42.35], [-2.43, 9.59, 42.35], [-2.49, 6.85, 41.88], [0.33, 6.15, 41.88], [0.33, 0.61, 41.93], [3.65, 6.24, 41.93], [1.95, 7.7, 41.76], [-4.11, 5.29, 41.76], [5.06, 6.5, 40.92], [-1.08, 6.5, 40.92], [0.12, 3.47, 40.09], [-2.29, 9.53, 40.09], [-1.34, 1.77, 39.92], [-0.83, 11.23, 39.91], [-1.43, 5.08, 39.96], [-0.74, 7.91, 39.96], [2.01, 7.84, 39.5], [-4.18, 5.15, 39.5], [-2.63, 4.99, 38.7], [0.42, 11.09, 38.7], [0.47, 8.0, 38.7], [3.55, 8.05, 38.7], [1.99, 3.43, 38.7], [0.26, 9.54, 37.9], [-2.43, 3.45, 37.9], [3.63, 6.92, 37.38], [-5.83, 6.19, 37.45], [0.35, 6.7, 37.5], [-2.48, 6.24, 37.48], [-4.18, 7.7, 37.25], [2.1, 5.27, 37.2], [-1.05, 6.37, 36.47], [5.06, 6.54, 36.45], [-0.09, 9.59, 35.76], [-2.42, 3.24, 35.62], [-1.27, 7.7, 35.39], [-0.83, 4.95, 35.45], [4.58, 5.1, 35.63], [-0.74, 1.74, 35.39], [-4.13, 7.9, 35.01], [1.96, 4.91, 34.97], [3.55, 4.81, 34.23], [0.4, 4.85, 34.21], [0.48, 1.9, 34.12], [-2.58, 7.86, 34.19], [1.7, 9.54, 34.45], [0.21, 3.41, 33.25], [-2.0, 9.42, 33.63], [-2.49, 6.75, 32.88], [0.46, 0.66, 32.9], [3.84, 5.86, 32.86], [-4.03, 5.07, 33.0], [5.43, 5.79, 32.15], [0.01, 8.52, 32.95], [0.19, 10.48, 31.82]], "relaxed_positions_A": [[-1.48, 10.79, 6.84], [-4.65, 7.63, 6.84], [-3.07, 6.14, 8.06], [0.01, 3.07, 8.06], [-2.07, 10.2, 9.47], [-1.0, 7.14, 9.41], [-4.05, 8.22, 9.47], [1.0, 5.14, 9.4], [-3.07, 9.21, 10.85], [-6.14, 6.14, 10.82], [2.08, 2.09, 12.23], [0.99, 5.16, 12.23], [-2.08, 10.19, 12.23], [-0.99, 7.12, 12.23], [-3.07, 6.14, 13.56], [0.0, 3.07, 13.56], [-1.53, 7.71, 15.09], [-4.6, 7.64, 15.09], [1.53, 4.57, 15.09], [4.6, 4.64, 15.09], [-3.07, 9.21, 16.62], [0.0, 0.0, 16.62], [-2.08, 7.12, 17.95], [-0.99, 10.19, 17.95], [2.08, 5.16, 17.95], [0.99, 2.09, 17.95], [-3.07, 6.14, 19.35], [0.0, 3.07, 19.35], [2.08, 5.16, 20.76], [0.99, 2.09, 20.76], [-2.08, 7.12, 20.76], [-0.99, 10.19, 20.76], [-3.07, 9.21, 22.09], [0.0, 0.0, 22.09], [4.6, 4.64, 23.62], [1.53, 4.57, 23.62], [-4.6, 7.64, 23.62], [-1.53, 7.71, 23.62], [-3.07, 6.14, 25.15], [0.0, 3.07, 25.15], [-1.94, 10.24, 26.65], [-0.39, 6.6, 25.74], [-3.8, 8.24, 26.63], [1.27, 4.74, 26.74], [3.05, 3.3, 28.07], [-5.74, 6.46, 27.55], [2.05, 2.58, 29.63], [0.33, 5.29, 29.42], [3.85, 4.49, 29.41], [-1.02, 7.58, 28.21], [2.3, 6.17, 30.79], [-0.49, 2.96, 30.58], [4.99, 6.58, 30.57], [0.08, 7.72, 30.84], [-1.48, 4.65, 6.84], [1.49, 7.63, 6.84], [3.07, 6.14, 8.06], [0.01, 9.21, 8.06], [-2.07, 4.06, 9.47], [5.14, 7.14, 9.41], [2.09, 8.22, 9.47], [-5.14, 5.14, 9.4], [-3.07, 3.07, 10.85], [0.0, 6.14, 10.82], [2.08, 8.23, 12.23], [-5.15, 5.16, 12.23], [-2.08, 4.05, 12.23], [5.15, 7.12, 12.23], [3.07, 6.14, 13.56], [0.0, 9.21, 13.56], [-1.53, 1.57, 15.09], [1.53, 7.64, 15.09], [1.53, 10.71, 15.09], [-1.53, 4.64, 15.09], [3.07, 9.21, 16.62], [0.0, 6.14, 16.62], [4.06, 7.12, 17.95], [-0.99, 4.05, 17.95], [-4.06, 5.16, 17.95], [0.99, 8.23, 17.95], [3.07, 6.14, 19.35], [0.0, 9.21, 19.35], [-4.06, 5.16, 20.76], [0.99, 8.23, 20.76], [4.06, 7.12, 20.76], [-0.99, 4.05, 20.76], [3.07, 9.21, 22.09], [0.0, 6.14, 22.09], [-1.53, 4.64, 23.62], [1.53, 10.71, 23.62], [1.53, 7.64, 23.62], [-1.53, 1.57, 23.62], [3.07, 6.14, 25.15], [0.0, 9.21, 25.15], [-2.42, 3.74, 26.0], [-0.51, 0.52, 25.82], [1.94, 7.94, 26.73], [1.15, 10.9, 26.88], [-3.0, 3.0, 27.73], [0.05, 6.04, 27.57], [2.58, 8.35, 29.46], [-4.78, 6.1, 29.25], [-1.96, 4.36, 28.7], [-0.35, 2.06, 28.05], [-2.38, 6.62, 30.31], [0.27, 9.82, 29.36], [0.54, 6.18, 32.99], [-2.69, 4.22, 31.37], [-5.01, 5.36, 54.54], [-3.29, 6.79, 54.39], [5.85, 6.09, 53.96], [0.22, 9.35, 53.31], [-1.45, 7.7, 53.35], [4.8, 4.9, 53.34], [-0.52, 1.56, 53.5], [-4.07, 7.8, 52.69], [2.0, 5.32, 52.85], [3.56, 5.0, 52.11], [0.69, 5.05, 51.84], [0.44, 1.94, 52.1], [-2.49, 8.03, 51.96], [1.53, 9.58, 51.63], [0.16, 3.51, 51.36], [-2.46, 9.62, 51.22], [-2.44, 6.81, 50.71], [0.36, 6.23, 50.68], [0.32, 0.8, 50.75], [3.71, 6.22, 50.86], [2.07, 7.77, 50.57], [-4.21, 5.35, 50.59], [5.06, 6.53, 49.79], [-1.07, 6.5, 49.69], [0.12, 3.41, 48.98], [-2.27, 9.57, 48.95], [-1.39, 1.79, 48.79], [-0.81, 11.27, 48.77], [-1.36, 5.07, 48.74], [-0.8, 7.92, 48.72], [2.01, 7.86, 48.33], [-4.18, 5.17, 48.33], [-2.63, 5.01, 47.53], [0.42, 11.11, 47.53], [0.46, 8.02, 47.53], [3.55, 8.06, 47.53], [1.98, 3.44, 47.53], [0.26, 9.56, 46.73], [-2.43, 3.47, 46.73], [3.64, 6.86, 46.26], [-5.81, 6.17, 46.27], [0.33, 6.77, 46.31], [-2.49, 6.26, 46.31], [-4.2, 7.72, 46.14], [2.03, 5.31, 46.14], [-1.08, 6.51, 45.31], [5.06, 6.51, 45.31], [0.12, 9.63, 44.47], [-2.29, 3.4, 44.47], [-1.34, 7.92, 44.3], [-0.83, 5.11, 44.3], [4.71, 5.1, 44.35], [-0.74, 1.79, 44.34], [-4.13, 7.86, 43.88], [1.96, 5.17, 43.88], [3.51, 5.01, 43.08], [0.42, 4.97, 43.09], [0.46, 1.88, 43.08], [-2.59, 8.06, 43.09], [1.98, 9.58, 43.09], [0.26, 3.42, 42.28], [-2.43, 9.61, 42.28], [-2.5, 6.86, 41.82], [0.33, 6.17, 41.82], [0.33, 0.63, 41.86], [3.65, 6.26, 41.87], [1.94, 7.72, 41.7], [-4.11, 5.31, 41.7], [5.05, 6.51, 40.86], [-1.08, 6.51, 40.86], [0.12, 3.49, 40.03], [-2.29, 9.54, 40.02], [-1.34, 1.78, 39.86], [-0.83, 11.25, 39.85], [-1.43, 5.1, 39.9], [-0.74, 7.93, 39.9], [2.01, 7.86, 39.44], [-4.18, 5.17, 39.44], [-2.63, 5.01, 38.63], [0.42, 11.11, 38.64], [0.46, 8.02, 38.63], [3.55, 8.06, 38.64], [1.98, 3.44, 38.64], [0.26, 9.56, 37.84], [-2.43, 3.47, 37.84], [3.63, 6.93, 37.32], [-5.83, 6.19, 37.38], [0.34, 6.73, 37.42], [-2.49, 6.25, 37.4], [-4.19, 7.72, 37.2], [2.08, 5.29, 37.17], [-1.05, 6.39, 36.4], [5.05, 6.55, 36.38], [-0.06, 9.6, 35.71], [-2.43, 3.24, 35.58], [-1.25, 7.71, 35.29], [-0.84, 4.96, 35.39], [4.59, 5.1, 35.55], [-0.75, 1.75, 35.32], [-4.14, 7.88, 34.94], [1.95, 4.93, 34.92], [3.54, 4.82, 34.17], [0.39, 4.86, 34.15], [0.48, 1.91, 34.06], [-2.59, 7.87, 34.11], [1.7, 9.53, 34.37], [0.2, 3.42, 33.19], [-2.05, 9.43, 33.54], [-2.48, 6.75, 32.81], [0.46, 0.68, 32.82], [3.83, 5.88, 32.81], [-4.03, 5.08, 32.95], [5.42, 5.79, 32.1], [-0.0, 8.51, 32.91], [0.17, 10.48, 31.78]], "largest_force_eV_per_A": 0.048}, "notes_on_the_results": {"warnings": ["Ba₂PdF₆'s bare levels, and so the dipole, are those of its partly filled plane, and may be far from a real surface's. So may the line-up, where the crystals hardly bond.", "Ca₄Al₆O₁₃'s bare levels, and so the dipole, are those of its partly filled plane, and may be far from a real surface's. So may the line-up, where the crystals hardly bond.", "The joined cell has rearranged, moving an atom of F in Ba₂PdF₆ by 3.7 Å and an atom of Ca in Ca₄Al₆O₁₃ by 3.1 Å, and another search could end elsewhere.", "The crystals have begun to react or mix, and the values include that. These atoms have lost at least half of their shortest bonds to their own crystal, and are bonded to the other: 1 F of Ba₂PdF₆ (from Ba to Al).", "Alone, the slab of Ba₂PdF₆ has rearranged, moving an atom of F by 2.6 Å. Its bare levels are that slab's, and the work is measured against it.", "Alone, the slab of Ca₄Al₆O₁₃ has rearranged, moving an atom of Ca by 3.2 Å, much as in the joined cell. Its bare levels are that slab's, and the work is measured against it."]}, "run_times": ["structure search with the learned potential PET-MAD and D3 (223 atoms): 969 s on 16 vCPUs (AMD EPYC).", "r²SCAN+rVV10 potentials and edges of a bulk crystal in our DFT code, 2 runs (18 to 23 atoms): 8 to 21 s each on 16 vCPUs (AMD EPYC, Intel Xeon).", "HSE06 band edges of a bulk crystal in our DFT code, 2 runs (18 to 23 atoms): 13 to 90 s each on 16 vCPUs (AMD EPYC).", "r²SCAN+rVV10 relaxation of a slab in our DFT code, 3 runs (108 to 223 atoms): 68 to 1,782 s each on 16 vCPUs (AMD EPYC, Intel Xeon).", "r²SCAN+rVV10 single point of a slab in our DFT code (223 atoms): 649 s on 60 vCPUs (Intel Xeon).", "r²SCAN+rVV10 single point of a slab in our DFT code, 2 runs (108 to 115 atoms): 132 to 299 s each on 16 vCPUs (Intel Xeon)."]}